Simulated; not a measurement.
{"title": "Ordered monolayers of R–PO(OH)₂ (R = octyl) on bare MgO(100)", "method": "Plane-wave PAW DFT in VASP 6.6.1, at 0 K with no vibrations. rev-vdW-DF2 relaxed the structures, and r²SCAN+rVV10, optB88-vdW and BEEF-vdW are single points on those. The three vdW-DFs use VASP's recommended PAW datasets at 500 eV, and r²SCAN+rVV10 harder ones at 600 eV. The single points have real-space projectors, a dipole correction and on a metal a finer mesh of k-points than the relaxations. Smearing is Gaussian, of 0.15 eV on a metal and otherwise 0.03, and energies are extrapolated to none. At each density, rigid molecules with extended chains were packed from random starts, the learned potential PET-MAD-S with D3 relaxed and varied the best of those, and DFT relaxed the lowest few. The free molecule is the lowest of up to four conformers, with its chain extended. A second search on the potential began from the lowest arrangements of the heads and their protons that it had found with ethyl tails.", "known_errors": "This kind of calculation missed our marks against measured monolayers, each of which was compared at its measured density, or else at the one with the lowest energy per molecule. For 33 layers the change of work function was off by 0.5 to 0.6 eV (69 to 87%, by the functional), mostly too negative, which is about as poor as guessing one value. Only 8 of those were measured from a clean face, and there rev-vdW-DF2 was off by 0.4 eV (56%). The tilts of 22 were off by 23° (109%), mostly too large. The thicknesses of 13 were off by 18%, and the densities of 18 by 19%, both mostly too small. The energies are unchecked. A second, harder search of 55 random layers found a packing over 0.1 eV lower for 3 of them, by up to 0.3 eV (16%). It moved their changes of work function, which depend strongly on the packing, by about 0.14 eV (12%) on average, and by up to 1.6 eV. Finer k-points moved 16 layers' energies by at most 0.02 eV (0.3% on average). The layer is a perfect crystal with at most three molecules in its cell, on a flat face. So small a cell can space the heads unevenly, which overstates a layer's crowding. A real layer has disordered chains, domains and pinholes, and may rebuild the face, as thiolates do on Cu, Ag and Au by binding adatoms. The search started from the stated form of the head, with acidic protons free to move, so another form may be lower. No barrier to forming the layer, or to its falling apart, was calculated. The energies leave out the entropy that a gas loses on binding, and any solvent, so they don't by themselves say which density forms. ", "face": {"name": "bare MgO(100)", "made": "The slab was cut from the bulk crystal, with 3 planes, of which the lowest is held. Its back is bare and relaxed. It keeps the lattice constants of r²SCAN+rVV10, and was relaxed again in each layer's own cell."}, "molecule": {"formula": "C₈H₁₉O₃P", "smiles": "OP(=O)(O)CCCCCCCC", "R": "octyl"}, "equation": "R–PO(OH)₂ → RPO₃H* + H*", "notation": "* marks what is on the face, and a negative energy is downhill from the clean face and the gas. The H* is on one of the face's anions. A tilt is from the face's normal, and the thickness runs from the clean face's highest atom to each molecule's highest, both other than H, and is averaged over the cell's molecules. The change of work function is that of the vacuum level over the face, against that under the slab. It leaves out band bending.", "layers": [{"molecules_per_nm²": 4.55, "area_per_molecule_Å²": 22.0, "molecules_in_the_cell": 2, "k_points": "3×3", "energy_of_the_equation_per_molecule_eV": {"rev-vdW-DF2": -3.15, "r²SCAN+rVV10": -3.46, "optB88-vdW": -3.61, "BEEF-vdW": -2.63}, "energy_per_area_in_rev-vdW-DF2_eV_per_nm²": -14.3, "change_of_work_function_eV": {"rev-vdW-DF2": 0.07, "r²SCAN+rVV10": 0.17, "optB88-vdW": 0.08, "BEEF-vdW": 0.19}, "tilt_of_each_tail_degrees": [39, 37], "thickness_Å": 11.4, "gauche_bonds_within_the_cell's_tails": 0, "each_molecule's_bonds_to_the_face_Å": ["O–Mg 2.07, O–Mg 2.10, O–Mg 2.13", "O–Mg 2.06, O–Mg 2.09, O–Mg 2.10, O–Mg 2.19"], "packings_relaxed_with_the_potential": 480, "DFT's_other_packings_above_it_eV_per_molecule": [0.01, 0.45], "doubts": ["Some of these results are doubtful; see the notes after them."], "notes_on_the_results": {"doubts": ["Protons moved as it relaxed. In each cell the molecules have given 3 to the face, where by the equation they give 2. The values are of the relaxed structure.", "The molecules have pulled 1 Mg a cell out of the face, so they may go on to etch it."]}}, {"molecules_per_nm²": 3.79, "area_per_molecule_Å²": 26.4, "molecules_in_the_cell": 1, "k_points": "3×4", "energy_of_the_equation_per_molecule_eV": {"rev-vdW-DF2": -2.78, "r²SCAN+rVV10": -3.08, "optB88-vdW": -3.2, "BEEF-vdW": -2.22}, "energy_per_area_in_rev-vdW-DF2_eV_per_nm²": -10.5, "change_of_work_function_eV": {"rev-vdW-DF2": 0.98, "r²SCAN+rVV10": 1.1, "optB88-vdW": 1.0, "BEEF-vdW": 1.09}, "tilt_of_each_tail_degrees": [50], "thickness_Å": 9.8, "gauche_bonds_within_the_cell's_tails": 0, "each_molecule's_bonds_to_the_face_Å": ["O–Mg 2.04, O–Mg 2.06"], "packings_relaxed_with_the_potential": 240, "DFT's_other_packings_above_it_eV_per_molecule": [0.0, 0.21]}, {"molecules_per_nm²": 3.25, "area_per_molecule_Å²": 30.8, "molecules_in_the_cell": 2, "k_points": "2×3", "energy_of_the_equation_per_molecule_eV": {"rev-vdW-DF2": -2.81, "r²SCAN+rVV10": -3.07, "optB88-vdW": -3.22, "BEEF-vdW": -2.43}, "energy_per_area_in_rev-vdW-DF2_eV_per_nm²": -9.1, "change_of_work_function_eV": {"rev-vdW-DF2": 0.98, "r²SCAN+rVV10": 1.08, "optB88-vdW": 0.99, "BEEF-vdW": 1.07}, "tilt_of_each_tail_degrees": [56, 55], "thickness_Å": 9.4, "gauche_bonds_within_the_cell's_tails": 0, "each_molecule's_bonds_to_the_face_Å": ["O–Mg 2.01, O–Mg 2.08", "O–Mg 2.02, O–Mg 2.08"], "packings_relaxed_with_the_potential": 454, "DFT's_other_packings_above_it_eV_per_molecule": [0.08, 0.12, 0.21]}], "between_the_densities": {"molecules_per_nm²_with_the_lowest_energy_per_molecule": {"rev-vdW-DF2": 4.55, "r²SCAN+rVV10": 4.55, "optB88-vdW": 4.55, "BEEF-vdW": 4.55}, "one_density_is_within_0.05_eV_of_the_lowest_in_every_method": true, "energy_of_each_added_molecule_eV": {"from 3.25 to 3.79 per nm²": {"rev-vdW-DF2": -2.6, "r²SCAN+rVV10": -3.1, "optB88-vdW": -3.1, "BEEF-vdW": -0.9}, "from 3.79 to 4.55 per nm²": {"rev-vdW-DF2": -5.0, "r²SCAN+rVV10": -5.4, "optB88-vdW": -5.7, "BEEF-vdW": -4.7}}, "note": "An added molecule's energy is a small difference between two layers, which magnifies their errors several times."}, "structure_of_one_layer": {"molecules_per_nm²": 4.55, "cell_Å": [[-5.933, 2.966, 0.0], [-2.966, -5.933, 0.0], [0.0, 0.0, 36.0]], "atoms_Å": ["Mg -5.95 -0.01 1.04 held", "O -4.47 -1.49 1.00 held", "Mg -4.51 -1.52 3.13", "O -5.94 -0.02 3.19", "Mg -5.99 0.06 5.30", "O -4.37 -1.50 5.32", "Mg -0.02 -0.01 1.04 held", "O -4.47 1.48 1.00 held", "Mg -4.43 1.52 3.23", "O -0.03 0.01 3.20", "Mg -0.07 -0.09 5.35", "O -4.52 1.44 5.38", "Mg -2.98 -0.01 1.04 held", "O -1.50 -1.49 1.00 held", "Mg -1.50 -1.48 3.13", "O -3.00 -0.01 3.20", "Mg -2.95 0.00 5.33", "O -1.53 -1.50 5.20", "Mg -5.95 -2.97 1.04 held", "O -4.47 -4.46 1.00 held", "Mg -4.50 -4.42 3.12", "O -5.94 -2.97 3.05", "Mg -7.40 -4.37 7.38", "O -4.36 -4.42 5.24", "Mg -2.98 -2.97 1.04 held", "O -7.43 -1.49 1.00 held", "Mg -7.39 -1.55 3.13", "O -2.98 -2.98 3.15", "Mg -2.92 -2.93 5.19", "O -7.49 -1.45 5.28", "O -7.76 -0.72 8.49", "P -6.33 -1.22 8.26", "O -6.32 -2.61 7.58", "O -5.57 -0.19 7.37", "C -5.41 -1.34 9.82", "C -5.25 -0.02 10.58", "C -4.34 -0.18 11.80", "C -4.12 1.11 12.59", "C -3.19 0.91 13.79", "C -2.94 2.18 14.60", "C -2.00 1.97 15.79", "C -1.76 3.24 16.60", "H -5.01 -3.94 5.80", "H -4.41 -1.73 9.56", "H -5.91 -2.09 10.45", "H -6.24 0.39 10.88", "H -4.80 0.75 9.91", "H -3.37 -0.59 11.47", "H -4.78 -0.95 12.47", "H -5.09 1.51 12.93", "H -3.69 1.88 11.92", "H -3.62 0.13 14.45", "H -2.22 0.50 13.44", "H -2.52 2.96 13.93", "H -3.91 2.59 14.96", "H -1.04 1.57 15.42", "H -2.42 1.19 16.45", "H -1.07 3.07 17.43", "H -2.71 3.63 17.02", "H -1.34 4.04 15.96", "O -3.24 -6.23 7.52", "P -4.55 -6.03 8.31", "O -5.71 -5.55 7.39", "O -4.97 -7.29 9.11", "C -4.38 -4.77 9.58", "C -3.43 -5.10 10.74", "C -3.20 -3.88 11.63", "C -2.26 -4.11 12.81", "C -2.02 -2.83 13.61", "C -1.11 -3.00 14.83", "C -0.87 -1.69 15.58", "C 0.02 -1.84 16.81", "H -1.91 -2.45 8.76", "H -5.40 -4.58 9.97", "H -4.04 -3.85 9.07", "H -2.46 -5.45 10.34", "H -3.85 -5.94 11.33", "H -4.18 -3.52 12.01", "H -2.80 -3.06 11.00", "H -1.29 -4.50 12.44", "H -2.67 -4.89 13.47", "H -1.58 -2.06 12.93", "H -2.99 -2.41 13.93", "H -1.56 -3.74 15.52", "H -0.14 -3.42 14.51", "H -1.85 -1.26 15.88", "H -0.43 -0.95 14.88", "H 0.19 -0.88 17.31", "H 1.01 -2.25 16.54", "H -0.43 -2.53 17.54", "H -4.79 -1.69 6.19", "H -7.01 -2.00 5.96"]}, "run_times": ["rev-vdW-DF2 relaxation of a molecule in VASP, with the learned potential PET-MAD-S choosing the steps, 4 runs (31 atoms): 406 to 775 s each on 32 vCPUs (AMD EPYC).", "single points of a molecule in VASP, in rev-vdW-DF2, optB88-vdW, BEEF-vdW (31 atoms): 419 s on 32 vCPUs (AMD EPYC).", "single points of a molecule in VASP, in r²SCAN+rVV10 (31 atoms): 472 s on 32 vCPUs (AMD EPYC).", "search over packings with the learned potential PET-MAD-S and D3, 21 runs (56 to 104 atoms): 432 to 1,314 s each on 32 vCPUs (AMD EPYC, Intel Xeon).", "rev-vdW-DF2 relaxation in VASP, with the learned potential PET-MAD-S choosing the steps, 7 runs (92 to 104 atoms): 269 to 965 s each on 32 vCPUs (AMD EPYC, Intel Xeon).", "rev-vdW-DF2 relaxation in VASP, with the learned potential PET-MAD-S choosing the steps, 10 runs (18 to 49 atoms): 182 to 1,398 s each on 16 vCPUs (AMD EPYC, Intel Xeon).", "single points in VASP, in rev-vdW-DF2, optB88-vdW, BEEF-vdW, 2 runs (92 to 104 atoms): 338 to 383 s each on 32 vCPUs (AMD EPYC, Intel Xeon).", "single points in VASP, in r²SCAN+rVV10, 6 runs (18 to 104 atoms): 158 to 462 s each on 32 vCPUs (AMD EPYC).", "single points in VASP, in rev-vdW-DF2, with spin, 2 runs (92 to 104 atoms): 293 to 508 s each on 32 vCPUs (AMD EPYC).", "single points in VASP, in rev-vdW-DF2, optB88-vdW, BEEF-vdW, 4 runs (18 to 49 atoms): 324 to 1,028 s each on 16 vCPUs (AMD EPYC).", "search over packings with the learned potential PET-MAD-S and D3, 10 runs (31 to 49 atoms): 161 to 383 s each on 16 vCPUs (AMD EPYC, Intel Xeon).", "single points in VASP, in rev-vdW-DF2, with spin (49 atoms): 406 s on 16 vCPUs (AMD EPYC)."]}